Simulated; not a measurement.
{"property": "ideal hydrostatic tensile strength", "host": "GaSb", "host_structure": "zinc-blende", "load": "hydrostatic tension", "series": ["Ideal strengths of zinc-blende GaSb", "The ideal strength of crystals in hydrostatic tension"], "definition": "The crystal is expanded, with its atoms relaxed and its shape set so that the stress is the same in every direction. The strain is the mean linear one. The x axis is along [1 0 0]. The ideal strength is the first peak of the true stress against the engineering strain, along a path that keeps the cell's periodicity and the symmetry that the load leaves. It is an upper bound for a crystal with no defects, and real ones usually fail far below it.", "method": "r²SCAN, PBEsol and RPBE each relaxed the crystal and followed its own path, in VASP 6.6.1 (a patched build), in a cell of 2 atoms with 4,096 k-points and Gaussian smearing of 0.1 eV. All values are from plane waves to 600 eV and the PAW datasets Ga_h and Sb_d_GW. Stresses were corrected for the basis's Pulay stress. An optimiser of ours relaxed whatever the load's symmetry leaves free, until what was left should change the stress by about 1% or 0.02 GPa, though a point, even the peak, can be some 6% high where the crystal is about to give way. A fall of under 2% or 0.03 GPa isn't counted as a peak. The peak is the highest calculated point, so its strain can be off by half a step, and its stress can be about 2% low. HSE06 is a single point at r²SCAN's peak, on 125 k-points. Its stress is the slope of its energy along that path, with r²SCAN's change to the finer mesh added, so it only estimates its own peak. The runs had no spin, and at the highest stress a start from parallel moments found no lower state. r²SCAN's path was tested near its highest stress, and further back if it was unstable there. The test took the phonons by finite displacements (Phonopy), at the 16 wavevectors of a supercell of 32 atoms with 27 k-points, and long waves in every direction from the elastic constants under that stress. It misses instabilities at other wavevectors, and any that has healed by that strain. Wavevectors are in the conventional cell's reciprocal vectors. Gaps are those on the k-mesh. There is no spin–orbit coupling, zero-point motion or temperature.", "known_errors": "Values of this sort haven't been checked against measurements. In a sample of cases, a finer k-mesh with less smearing moved most peaks by under 1%, but several metals' by up to 7%. Where a curve pauses, the mesh can also decide whether that pause counts as the first peak, and so change the value severalfold. Single points in a second code, our DFT code, on the same structures gave most peak stresses within 2%, and all over 1 GPa within 6%. Where PBEsol's peak was estimated in the same way as HSE06's, as a test, it missed that functional's own by 1% at the median, but by over 10% in a few cases.", "peak_stress_GPa": {"r2SCAN": 8.02, "PBEsol": 7.81, "RPBE": 5.94, "HSE06": 8.1}, "agreement": "The methods span 2.16 GPa, or 29% of their mean size.", "strain_at_the_peak_percent": {"r2SCAN": 14.0, "PBEsol": 14.0, "RPBE": 14.0}, "how_the_path_ends": {"r2SCAN, PBEsol and RPBE": "The stress passes through a smooth peak."}, "earlier_instability": "In r²SCAN no tested phonon or long wave is clearly unstable at a strain of 12.0%, where the stress is 99% of its highest.", "peak_stress_over_three_times_the_bulk_modulus_r2SCAN": 0.051, "unstrained_crystal": {"space_group": "F-43m (216)", "conventional_cell_to_which_the_indices_refer": {"r2SCAN": {"a_ang": 6.135}, "PBEsol": {"a_ang": 6.113}, "RPBE": {"a_ang": 6.283}}, "three_times_the_bulk_modulus_from_the_elastic_constants_r2SCAN_GPa": 159, "the_same_from_a_parabola_through_the_path's_first_three_points_r2SCAN_GPa": 157, "structure_r2SCAN": {"cell_ang": [[0.0, 3.068, 3.068], [3.068, 0.0, 3.068], [3.068, 3.068, 0.0]], "atoms_ang": ["Ga 0.000 0.000 0.000", "Sb 1.534 1.534 1.534"]}}, "path_r2SCAN": {"columns": ["strain_percent", "stress_GPa", "energy_meV_per_atom", "volume_change_percent", "the_Ga–Sb_bond_that_stretches_most_ang", "gap_eV"], "rows": ["0.0 | 0.01 | 0.0 | 0.0 | 2.657 | 0.38", "0.8 | 1.2 | 2.7 | 2.4 | 2.678 | 0.2", "2.0 | 2.72 | 15.9 | 6.1 | 2.71 | 0.0", "4.0 | 4.72 | 59.3 | 12.5 | 2.763 | 0.0", "6.0 | 6.12 | 124.3 | 19.1 | 2.816 | 0.0", "8.0 | 7.03 | 206.1 | 26.0 | 2.869 | 0.0", "10.0 | 7.61 | 300.4 | 33.1 | 2.922 | 0.0", "12.0 | 7.93 | 404.3 | 40.5 | 2.975 | 0.0", "14.0 | 8.02 | 514.5 | 48.2 | 3.029 | 0.0", "16.0 | 8.0 | 629.1 | 56.1 | 3.082 | 0.0", "18.0 | 7.83 | 746.1 | 64.3 | 3.135 | 0.0"]}, "tests_of_stability_r2SCAN": {"columns": ["strain_percent", "lowest_phonon", "stiffness_of_the_softest_long_wave_GPa"], "rows": ["12.0 | 1.64 THz at q = (0, 0.5, -0.5) | 14.4"]}, "path_PBEsol_strain_percent_and_stress_GPa": "0.0 0.01; 0.8 1.17; 2.0 2.67; 4.0 4.58; 6.0 5.92; 8.0 6.83; 10.0 7.39; 12.0 7.7; 14.0 7.81; 16.0 7.77; 18.0 7.63", "path_RPBE_strain_percent_and_stress_GPa": "0.0 -0.03; 0.8 0.89; 2.0 2.06; 4.0 3.53; 6.0 4.55; 8.0 5.24; 10.0 5.67; 12.0 5.87; 14.0 5.94; 16.0 5.89; 18.0 5.75", "at_the_highest_stress_r2SCAN": {"space_group": "F-43m (216)", "stresses_xx_yy_zz_yz_xz_xy_GPa_tension_positive": [8.02, 8.02, 8.02, 0.0, 0.0, 0.0], "bonds_in_the_cell_with_their_lengths_unstrained_and_here_ang": ["4 Ga–Sb: 2.66 to 3.03"], "structure": {"cell_ang": [[0.0, 3.497, 3.497], [3.497, 0.0, 3.497], [3.497, 3.497, 0.0]], "atoms_ang": ["Ga 0.000 0.000 0.000", "Sb 1.749 1.749 1.749"]}}, "gaps_there_on_HSE06's_mesh_eV": {"HSE06": 0.0, "r2SCAN": 0.0}, "run_times": ["r²SCAN relaxation of the crystal, in VASP (2 atoms): 235 s on 16 vCPUs (AMD EPYC).", "r²SCAN relaxations along the path, in VASP (2 atoms): 485 s on 16 vCPUs (Intel Xeon).", "r²SCAN single point at the peak, and a trial of moments, in VASP (2 atoms): 203 s on 16 vCPUs (AMD EPYC).", "HSE06 single point at the peak, in VASP (2 atoms): 1,321 s on 32 vCPUs (AMD EPYC).", "r²SCAN single point at the peak, in VASP (2 atoms): 39 s on 16 vCPUs (AMD EPYC).", "r²SCAN phonons and stiffness of the unstrained crystal, in VASP (32 atoms): 6,868 s on 32 vCPUs (Intel Xeon).", "r²SCAN phonons and stiffness of the strained crystal, in VASP (32 atoms): 12,154 s on 32 vCPUs (AMD EPYC).", "PBEsol relaxation of the crystal, in VASP (2 atoms): 38 s on 16 vCPUs (AMD EPYC).", "PBEsol relaxations along the path, in VASP (2 atoms): 163 s on 16 vCPUs (AMD EPYC).", "RPBE relaxation of the crystal, in VASP (2 atoms): 53 s on 16 vCPUs (AMD EPYC).", "RPBE relaxations along the path, in VASP (2 atoms): 216 s on 16 vCPUs (AMD EPYC)."]}